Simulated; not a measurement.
{"material": "Pnma SrCaSn(101) on Pna2₁ ZnGeN₂(100)", "family": "junctions of semiconductors and insulators", "design": {"substrate": "ZnGeN2", "film": "SrCaSn", "fit": 1}, "method": "One abrupt interface between two stoichiometric slabs in vacuum, at 0 K, with the film strained to the substrate. Indices are on the axes of each space group's standard setting. Each crystal was relaxed beforehand in r²SCAN+rVV10 in VASP. The learned potential PET-MAD ranked its faces and endings, and with D3 chose the arrangement, and but for magnetic metals and some other magnets set the film's thinning and inner displacements and each slab's far face, which DFT holds as they are. r²SCAN+rVV10 in our DFT code (PAW, 480 eV, dipole correction) relaxed up to 6 Å on each side of the interface, and the same atoms of each slab alone, for up to three pairs of endings. The values are those of the pair with the highest work of separation less the cost of its two cuts, which is the potential's less what the bare slabs gain in DFT. Band edges are those of the unstrained bulk crystals in HSE06, plus any spin–orbit shift from r²SCAN in VASP, lined up by the atoms' potentials in each slab's middle, and followed to the interface along any field there.", "check_against_measurements": {"summary": "The valence offsets were compared with published measurements on 103 pairs, whatever face was measured, and the conduction offsets on 40, many of them derived from measured gaps. They were 0.91 and 0.93 eV off (root mean square). Half of the valence offsets were within 0.38 eV, but 19 missed by over 1 eV, and the worst by 3.9 eV. Sorted afterwards, those with a face that is said to be made neutral by a partly filled plane, or with a warning of a field, did no better than predicting no change, and those with a gap of over 6 eV were about 1.2 eV off. The work and the dipole are unchecked. About a fifth of the library was added after this comparison: most of its magnets, ordered alloys and semimetals, every crystal of over 24 atoms, and those with Pr, Nd or a noble gas.", "properties": {"valence offset": {"bar": "missed, with a mean error in a change of 0.92 eV, against a bar of 0.35 and 1.76 for predicting no change", "least_change_taken_as_resolved": "0.95 eV"}, "conduction offset": {"bar": "missed, with a mean error in a change of 0.70 eV, against a bar of 0.35 and 1.42 for predicting no change", "least_change_taken_as_resolved": "0.95 eV"}}}, "warnings": ["Nothing tests how far the two crystals would react in time, or whether this interface could be grown. Other faces, endings or oxygen contents can give very different values."], "caution": "Some of these results are doubtful; see the notes after them.", "substrate": {"formula": "ZnGeN2", "space_group": "Pna2_1", "lattice_lengths_A": [5.439, 6.42, 5.182], "face": "(100)", "cells_in_the_ending": 1, "outer_planes_before_relaxing": "ZnGeN₂, ZnGeN₂ at 1.0 Å, ZnGeN₂ at 2.8 Å", "on_the_relaxed_bare_face": "each element's outermost atom lies at a depth of 0.0 Å for N, 0.3 Å for Zn and 0.5 Å for Ge", "hse06_gap_eV": 3.26, "r2scan_rvv10_gap_without_spin_orbit_coupling_eV": 2.27, "spin_orbit_coupling_included": true, "bare_ionisation_energy_eV": 6.77, "bare_electron_affinity_eV": 3.5}, "film": {"formula": "SrCaSn", "space_group": "Pnma", "lattice_lengths_A": [8.417, 5.141, 9.607], "face": "(101)", "cells_in_the_ending": 1, "outer_planes_before_relaxing": "SrSn, Sr at 0.3 Å, Ca at 0.8 Å, Sn at 1.4 Å", "on_the_relaxed_bare_face": "each element's outermost atom lies at a depth of 0.0 Å for Sr, 0.3 Å for Sn and 0.8 Å for Ca", "note": "The lattice lengths are the unstrained crystal's, and the bare levels the strained film's.", "hse06_gap_eV": 0.62, "r2scan_rvv10_gap_without_spin_orbit_coupling_eV": 0.57, "spin_orbit_coupling_included": true, "bare_ionisation_energy_eV": 3.16, "bare_electron_affinity_eV": 2.54}, "fit": "1 cell of SrCaSn(101) on 2 of ZnGeN₂(100), with [010] along [001], in 66.5 Å² and 160 atoms; the film is strained by +0.8% and +0.5% in the plane and −0.3% along its normal", "values": {"valence_offset_eV": 1.57, "conduction_offset_eV": -1.07, "work_of_separation_J_per_m2": 2.06, "shortest_distance_across_A": 2.27, "interface_dipole_eV": -2.03, "alignment": "straddling (type I), with the lower conduction edge in SrCaSn and the higher valence edge in SrCaSn"}, "standard_errors": {}, "definitions": {"valence_offset_eV": "The film's valence edge less the substrate's.", "conduction_offset_eV": "The film's conduction edge less the substrate's.", "work_of_separation_J_per_m2": "The energy to part the interface into two relaxed slabs, with the film still strained.", "shortest_distance_across_A": "The shortest distance between an atom of the substrate and one of the film.", "interface_dipole_eV": "How far joining raises the film's levels against the substrate's, from where a common vacuum level puts them."}, "search": ["the learned potential PET-MAD, with D3's dispersion, relaxed 32 placings, and has a work of separation of 2.16 J/m² for this one", "ZnGeN₂ ends, before relaxing and in one cell of its face, in ZnGeN₂, ZnGeN₂ at 1.0 Å, ZnGeN₂ at 2.8 Å", "SrCaSn ends, before relaxing and in one cell of its face, in SrSn, Sr at 0.3 Å, Ca at 0.8 Å, Sn at 1.4 Å"], "other_endings": [], "bonding": "shortest distance across 2.27 Å (Ca–N, the film's atom first); contacts within 1.17 times their covalent radii and 0.7 Å of both atoms' shortest: Ca–N 4.5 per nm² at 2.27–2.48 Å, Sr–N 4.5 per nm² at 2.61–3.10 Å, Sn–Ge 1.5 per nm² at 2.68 Å, Ca–Zn 1.5 per nm² at 2.81 Å, Sr–Ge 3.0 per nm² at 2.95–3.03 Å, Sr–Zn 1.5 per nm² at 3.15 Å", "structure": {"cell_A": [[5.182, 0.0, 0.0], [0.0, 12.84, 0.0], [0.0, 0.0, 56.0]], "symbols": "N Zn Ge N N Ge Zn N N Zn Ge N N Ge Zn N N Zn Ge N N Ge Zn N N Zn Ge N N Ge Zn N N Zn Ge N N Ge Zn N N Zn Ge N N Ge Zn N N Zn Ge N N Ge Zn N N Zn Ge N N Ge Zn N N Zn Ge N N Ge Zn N N Zn Ge N N Ge Zn N N Zn Ge N N Ge Zn N N Zn Ge N N Ge Zn N N Zn Ge N N Ge Zn N N Zn Ge N N Ge Zn N Sn Sr Sr Ca Sn Ca Ca Sn Ca Sr Sr Sn Sn Sr Sr Ca Sn Ca Ca Sn Ca Sr Sr Sn Sn Sr Sr Ca Sn Ca Ca Sn Ca Sr Sr Sn Sn Sr Sr Ca Sn Ca Ca Sn Ca Sr Sr Sn", "substrate_atoms": 112, "positions_from_the_learned_potential_A": [[0.56, 5.56, 6.79], [2.41, 5.64, 7.08], [2.47, 2.46, 7.28], [0.74, 2.5, 7.05], [3.35, 3.98, 7.63], [0.04, 4.11, 7.67], [0.0, 0.76, 7.69], [3.17, 0.9, 7.88], [0.54, 4.1, 9.53], [2.57, 4.03, 9.67], [2.58, 0.79, 9.7], [0.73, 0.71, 9.72], [3.34, 5.7, 10.43], [0.02, 5.6, 10.47], [0.01, 2.41, 10.51], [3.15, 2.32, 10.59], [0.56, 5.52, 12.26], [2.6, 5.62, 12.33], [2.59, 2.41, 12.37], [0.73, 2.5, 12.43], [3.32, 3.92, 13.15], [5.18, 4.01, 13.2], [0.0, 0.8, 13.24], [3.15, 0.9, 13.32], [0.56, 4.11, 14.98], [2.6, 4.01, 15.05], [2.59, 0.8, 15.09], [0.73, 0.71, 15.15], [3.32, 5.71, 15.87], [5.18, 5.62, 15.92], [0.0, 2.41, 15.96], [3.15, 2.31, 16.04], [0.56, 5.52, 17.7], [2.6, 5.62, 17.77], [2.59, 2.41, 17.81], [0.73, 2.5, 17.87], [3.32, 3.92, 18.59], [5.18, 4.01, 18.64], [0.0, 0.8, 18.68], [3.15, 0.9, 18.76], [0.56, 4.11, 20.42], [2.6, 3.99, 20.49], [2.6, 0.82, 20.54], [0.73, 0.72, 20.59], [3.33, 5.71, 21.25], [5.18, 5.63, 21.33], [0.0, 2.43, 21.42], [3.14, 2.32, 21.51], [0.57, 5.56, 23.09], [2.6, 5.66, 23.1], [2.62, 2.4, 23.33], [0.74, 2.49, 23.38], [3.33, 3.98, 24.02], [0.05, 4.11, 24.15], [5.08, 0.74, 23.86], [3.17, 0.92, 24.28], [0.56, 11.98, 6.79], [2.41, 12.06, 7.08], [2.47, 8.88, 7.28], [0.74, 8.92, 7.05], [3.35, 10.39, 7.63], [0.04, 10.53, 7.67], [0.0, 7.18, 7.69], [3.17, 7.32, 7.88], [0.54, 10.51, 9.53], [2.57, 10.45, 9.67], [2.58, 7.21, 9.7], [0.73, 7.13, 9.72], [3.34, 12.12, 10.43], [0.02, 12.02, 10.47], [0.01, 8.83, 10.51], [3.15, 8.74, 10.59], [0.56, 11.94, 12.26], [2.6, 12.04, 12.33], [2.59, 8.83, 12.37], [0.73, 8.92, 12.43], [3.32, 10.34, 13.15], [5.18, 10.43, 13.2], [0.0, 7.22, 13.24], [3.15, 7.32, 13.32], [0.56, 10.53, 14.98], [2.6, 10.43, 15.05], [2.59, 7.22, 15.09], [0.73, 7.13, 15.15], [3.32, 12.13, 15.87], [5.18, 12.04, 15.92], [0.0, 8.83, 15.96], [3.15, 8.73, 16.04], [0.56, 11.94, 17.7], [2.6, 12.04, 17.77], [2.59, 8.83, 17.81], [0.73, 8.92, 17.87], [3.32, 10.34, 18.59], [5.18, 10.43, 18.64], [0.0, 7.22, 18.68], [3.15, 7.32, 18.76], [0.56, 10.51, 20.41], [2.6, 10.43, 20.49], [2.59, 7.24, 20.51], [0.73, 7.15, 20.57], [3.32, 12.13, 21.31], [0.0, 12.02, 21.32], [0.0, 8.84, 21.44], [3.15, 8.73, 21.46], [0.58, 11.91, 23.08], [2.61, 12.02, 23.26], [2.61, 8.76, 23.25], [0.74, 8.91, 23.38], [3.33, 10.29, 24.02], [0.0, 10.47, 24.15], [5.12, 7.21, 24.12], [3.12, 7.28, 24.25], [2.92, 6.52, 48.94], [0.34, 8.92, 49.21], [2.91, 3.25, 48.76], [0.33, 0.04, 48.43], [2.92, 11.24, 47.86], [0.33, 5.7, 47.47], [2.92, 8.35, 46.44], [0.33, 2.62, 46.38], [2.92, 0.81, 45.7], [0.33, 10.93, 45.14], [2.92, 4.86, 44.91], [0.33, 7.52, 44.76], [2.92, 12.05, 42.9], [0.33, 1.91, 42.86], [2.92, 8.56, 42.6], [0.33, 5.82, 42.11], [2.92, 4.02, 41.52], [0.33, 11.2, 41.22], [2.92, 1.06, 40.23], [0.33, 8.24, 39.93], [2.92, 6.45, 39.34], [0.33, 3.7, 38.85], [2.92, 10.35, 38.59], [0.33, 0.21, 38.55], [2.92, 4.78, 36.59], [0.33, 7.48, 36.55], [2.92, 1.3, 36.28], [0.33, 11.39, 35.8], [2.92, 9.59, 35.21], [0.33, 3.94, 34.91], [2.92, 6.64, 33.92], [0.33, 0.98, 33.62], [2.92, 12.02, 33.02], [0.33, 9.28, 32.54], [2.92, 3.09, 32.28], [0.33, 5.79, 32.24], [2.92, 10.19, 30.48], [0.34, 0.03, 29.89], [2.91, 6.72, 29.87], [0.33, 4.17, 29.53], [2.93, 2.39, 28.83], [0.33, 9.31, 28.95], [2.99, 12.81, 26.34], [0.29, 6.62, 27.45], [2.87, 5.43, 25.89], [0.35, 2.43, 26.56], [2.93, 8.96, 26.28], [0.41, 11.32, 26.64]], "relaxed_positions_A": [[0.56, 5.56, 6.79], [2.41, 5.64, 7.08], [2.47, 2.46, 7.28], [0.74, 2.5, 7.05], [3.35, 3.98, 7.63], [0.04, 4.11, 7.67], [0.0, 0.76, 7.69], [3.17, 0.9, 7.88], [0.54, 4.1, 9.53], [2.57, 4.03, 9.67], [2.58, 0.79, 9.7], [0.73, 0.71, 9.72], [3.34, 5.7, 10.43], [0.02, 5.6, 10.47], [0.01, 2.41, 10.51], [3.15, 2.32, 10.59], [0.56, 5.52, 12.26], [2.6, 5.62, 12.33], [2.59, 2.41, 12.37], [0.73, 2.5, 12.43], [3.32, 3.92, 13.15], [5.18, 4.01, 13.2], [0.0, 0.8, 13.24], [3.15, 0.9, 13.32], [0.56, 4.11, 14.98], [2.6, 4.01, 15.05], [2.59, 0.8, 15.09], [0.73, 0.71, 15.15], [3.32, 5.71, 15.87], [5.18, 5.62, 15.92], [0.0, 2.41, 15.96], [3.15, 2.31, 16.04], [0.56, 5.52, 17.7], [2.6, 5.62, 17.77], [2.59, 2.41, 17.81], [0.73, 2.5, 17.87], [3.32, 3.92, 18.59], [5.18, 4.01, 18.64], [0.0, 0.8, 18.68], [3.15, 0.9, 18.76], [0.56, 4.11, 20.42], [2.6, 3.99, 20.5], [2.6, 0.82, 20.55], [0.73, 0.73, 20.59], [3.33, 5.72, 21.24], [5.18, 5.64, 21.33], [0.0, 2.43, 21.44], [3.14, 2.32, 21.52], [0.58, 5.59, 23.09], [2.6, 5.67, 23.1], [2.62, 2.41, 23.34], [0.74, 2.5, 23.42], [3.33, 3.99, 24.03], [0.04, 4.15, 24.16], [5.07, 0.75, 23.84], [3.16, 0.92, 24.29], [0.56, 11.98, 6.79], [2.41, 12.06, 7.08], [2.47, 8.88, 7.28], [0.74, 8.92, 7.05], [3.35, 10.39, 7.63], [0.04, 10.53, 7.67], [0.0, 7.18, 7.69], [3.17, 7.32, 7.88], [0.54, 10.51, 9.53], [2.57, 10.45, 9.67], [2.58, 7.21, 9.7], [0.73, 7.13, 9.72], [3.34, 12.12, 10.43], [0.02, 12.02, 10.47], [0.01, 8.83, 10.51], [3.15, 8.74, 10.59], [0.56, 11.94, 12.26], [2.6, 12.04, 12.33], [2.59, 8.83, 12.37], [0.73, 8.92, 12.43], [3.32, 10.34, 13.15], [5.18, 10.43, 13.2], [0.0, 7.22, 13.24], [3.15, 7.32, 13.32], [0.56, 10.53, 14.98], [2.6, 10.43, 15.05], [2.59, 7.22, 15.09], [0.73, 7.13, 15.15], [3.32, 12.13, 15.87], [5.18, 12.04, 15.92], [0.0, 8.83, 15.96], [3.15, 8.73, 16.04], [0.56, 11.94, 17.7], [2.6, 12.04, 17.77], [2.59, 8.83, 17.81], [0.73, 8.92, 17.87], [3.32, 10.34, 18.59], [5.18, 10.43, 18.64], [0.0, 7.22, 18.68], [3.15, 7.32, 18.76], [0.57, 10.52, 20.41], [2.6, 10.44, 20.5], [2.59, 7.24, 20.51], [0.73, 7.16, 20.57], [3.33, 12.14, 21.31], [0.0, 12.02, 21.32], [0.0, 8.84, 21.45], [3.15, 8.73, 21.47], [0.59, 11.92, 23.08], [2.61, 12.03, 23.26], [2.61, 8.77, 23.26], [0.73, 8.92, 23.39], [3.32, 10.3, 24.05], [-0.0, 10.48, 24.16], [5.1, 7.23, 24.11], [3.11, 7.28, 24.27], [2.92, 6.5, 48.89], [0.33, 8.9, 49.16], [2.91, 3.23, 48.7], [0.32, 0.03, 48.38], [2.91, 11.22, 47.81], [0.33, 5.69, 47.42], [2.92, 8.34, 46.39], [0.32, 2.61, 46.33], [2.92, 0.8, 45.65], [0.32, 10.92, 45.09], [2.92, 4.84, 44.86], [0.33, 7.5, 44.71], [2.92, 12.03, 42.85], [0.33, 1.89, 42.81], [2.92, 8.54, 42.54], [0.33, 5.8, 42.06], [2.92, 4.0, 41.47], [0.33, 11.19, 41.17], [2.92, 1.04, 40.18], [0.33, 8.23, 39.88], [2.92, 6.43, 39.28], [0.33, 3.68, 38.8], [2.92, 10.33, 38.54], [0.32, 0.2, 38.5], [2.92, 4.76, 36.54], [0.33, 7.47, 36.5], [2.92, 1.28, 36.23], [0.33, 11.37, 35.75], [2.92, 9.58, 35.16], [0.33, 3.92, 34.86], [2.92, 6.62, 33.87], [0.33, 0.96, 33.57], [2.92, 12.01, 32.97], [0.33, 9.26, 32.49], [2.92, 3.07, 32.23], [0.32, 5.77, 32.19], [2.91, 10.14, 30.41], [0.33, -0.01, 29.83], [2.91, 6.6, 29.85], [0.33, 4.06, 29.53], [2.93, 2.37, 28.78], [0.32, 9.2, 28.91], [2.99, 12.78, 26.33], [0.29, 6.51, 27.4], [2.86, 5.41, 25.89], [0.36, 2.38, 26.49], [2.92, 8.95, 26.27], [0.41, 11.3, 26.68]], "largest_force_eV_per_A": 0.048}, "notes_on_the_results": {"warnings": ["The joined cell has next to no gap in r²SCAN, so the offsets depend on how the states there are filled.", "The joined cell has rearranged, moving an atom of Ca in SrCaSn by 1.4 Å, and another search could end elsewhere."]}, "run_times": ["structure search with the learned potential PET-MAD and D3 (160 atoms): 388 s on 16 vCPUs (AMD EPYC).", "r²SCAN+rVV10 potentials and edges of a bulk crystal in our DFT code, 2 runs (12 to 16 atoms): 10 to 11 s each on 16 vCPUs (AMD EPYC).", "HSE06 band edges of a bulk crystal in our DFT code, 2 runs (12 to 16 atoms): 14 to 16 s each on 16 vCPUs (AMD EPYC).", "r²SCAN+rVV10 relaxation of a slab in our DFT code, 3 runs (48 to 160 atoms): 79 to 697 s each on 16 vCPUs (AMD EPYC, Intel Xeon).", "r²SCAN+rVV10 single point of a slab in our DFT code, 3 runs (48 to 160 atoms): 32 to 168 s each on 16 vCPUs (AMD EPYC, Intel Xeon)."]}